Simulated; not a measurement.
{"series": "Wet etching of Ge(GeH₃)(OH)₂–GeH₃ by water", "what_changes": "the number of explicit waters", "about": "These values are gathered from the members' own records, and the series may have further members that aren't given here. A pair of members is compared in the methods that have both. The methods disagree on it if two put it in opposite orders, each by more than any stated margin, and it's otherwise too close to tell if one is within that margin. Signs are counted likewise. A percentage is null where the mean size is within the margin. Agreement between methods doesn't show that they're right.", "quantities": [{"quantity": "the free-energy barrier at 25 °C, in kJ/mol, as the largest rise from the separate reactants, their complex or an intermediate", "methods_and_checks": ["Each cluster is a free molecule, whose name gives the bond that breaks after a dash, or as atoms 1 and 2 of its SMILES, and one step's rate isn't a film's etch rate. The functionals' values are def2-TZVPD single points by PySCF 2.15.1, in SMD water unless another continuum is named, on B3LYP-D4's structures, which a learned potential proposed, and with B3LYP-D4's vibrations. Any CCSD(T) is Psi4 1.11's DLPNO, with MP2's correction to the basis limit and ωB97M-V's solvation. The separate reactants are the cluster alone, and the etchant with its waters, each at 1 mol/L but for water, which is pure. Every method's barrier is along the path whose top is the lowest found by ωB97M-V, though it may start from a minimum beside that path, and every method's highest free energy is on that same path, which needn't be the lowest by the other methods. These calculations missed their check against measurements. ωB97M-V's barriers are 13 kJ/mol (17%) off on average for molecules in water, and order 49 of 53 clearly different pairs rightly, but its differences are about as far off as the measured ones are large. Against films' etch rates it's 27 kJ/mol (30%) off for Si, Ge and their compounds, and 44 (54%) too low for metals' oxides. It orders only 24 of 35 clear pairs of films rightly, and wrongly makes nitride faster than silica in dilute HF, and Ge slower than Si in H₂O₂."], "members": [{"member": "no further water molecules", "note": "Direct.", "ωB97M-V": 163.2, "PBE0-D3(BJ)": 163.3, "r²SCAN-D4": 157.4, "LC-ωPBE-D3(BJ)": 182.5, "ωB97M-V in C-PCM": 166.4}, {"member": "1 further water molecule", "note": "Direct.", "ωB97M-V": 153.3, "PBE0-D3(BJ)": 152.0, "r²SCAN-D4": 146.0, "LC-ωPBE-D3(BJ)": 169.6, "ωB97M-V in C-PCM": 153.2}, {"member": "2 further water molecules", "note": "Direct.", "ωB97M-V": 147.6, "PBE0-D3(BJ)": 141.3, "r²SCAN-D4": 132.0, "LC-ωPBE-D3(BJ)": 162.2, "ωB97M-V in C-PCM": 149.4}, {"member": "3 further water molecules", "note": "Associative.", "ωB97M-V": 135.7, "PBE0-D3(BJ)": 129.7, "r²SCAN-D4": 122.1, "LC-ωPBE-D3(BJ)": 149.9, "ωB97M-V in C-PCM": 140.0}, {"member": "4 further water molecules", "note": "Associative.", "ωB97M-V": 134.1, "PBE0-D3(BJ)": 127.1, "r²SCAN-D4": 117.6, "LC-ωPBE-D3(BJ)": 152.1, "ωB97M-V in C-PCM": 144.4}, {"member": "6 further water molecules", "note": "Direct.", "ωB97M-V": 129.6, "PBE0-D3(BJ)": 122.9, "r²SCAN-D4": 116.3, "LC-ωPBE-D3(BJ)": 141.8, "ωB97M-V in C-PCM": 132.1}], "agreement": {"margin": 4.0, "all methods": {"on_each_member's_sign": {"agree": 6, "disagree": 0}, "on_each_pair's_order": {"agree": 12, "disagree": 1, "too_close_to_tell": 2}}, "PBE0-D3(BJ) against ωB97M-V": {"on_each_member's_sign": {"agree": 6, "disagree": 0}, "on_each_pair's_order": {"agree": 14, "disagree": 0, "too_close_to_tell": 1}, "mean_difference": -4.53, "mean_absolute_difference_as_percent_of_the_mean_size": 3.2, "mean_absolute_difference_in_changes_between_members_as_percent_of_their_mean_size": 21.9}, "r²SCAN-D4 against ωB97M-V": {"on_each_member's_sign": {"agree": 6, "disagree": 0}, "on_each_pair's_order": {"agree": 13, "disagree": 0, "too_close_to_tell": 2}, "mean_difference": -12.0, "mean_absolute_difference_as_percent_of_the_mean_size": 8.3, "mean_absolute_difference_in_changes_between_members_as_percent_of_their_mean_size": 33.1}, "LC-ωPBE-D3(BJ) against ωB97M-V": {"on_each_member's_sign": {"agree": 6, "disagree": 0}, "on_each_pair's_order": {"agree": 14, "disagree": 0, "too_close_to_tell": 1}, "mean_difference": 15.8, "mean_absolute_difference_as_percent_of_the_mean_size": 11.0, "mean_absolute_difference_in_changes_between_members_as_percent_of_their_mean_size": 20.5}, "ωB97M-V in C-PCM against ωB97M-V": {"on_each_member's_sign": {"agree": 6, "disagree": 0}, "on_each_pair's_order": {"agree": 13, "disagree": 0, "too_close_to_tell": 2}, "mean_difference": 3.67, "mean_absolute_difference_as_percent_of_the_mean_size": 2.6, "mean_absolute_difference_in_changes_between_members_as_percent_of_their_mean_size": 25.3}}}, {"quantity": "the path's highest free energy above the separate reactants at 25 °C, in kJ/mol", "methods_and_checks": ["Each cluster is a free molecule, whose name gives the bond that breaks after a dash, or as atoms 1 and 2 of its SMILES, and one step's rate isn't a film's etch rate. The functionals' values are def2-TZVPD single points by PySCF 2.15.1, in SMD water unless another continuum is named, on B3LYP-D4's structures, which a learned potential proposed, and with B3LYP-D4's vibrations. Any CCSD(T) is Psi4 1.11's DLPNO, with MP2's correction to the basis limit and ωB97M-V's solvation. The separate reactants are the cluster alone, and the etchant with its waters, each at 1 mol/L but for water, which is pure. Every method's barrier is along the path whose top is the lowest found by ωB97M-V, though it may start from a minimum beside that path, and every method's highest free energy is on that same path, which needn't be the lowest by the other methods. These calculations missed their check against measurements. ωB97M-V's barriers are 13 kJ/mol (17%) off on average for molecules in water, and order 49 of 53 clearly different pairs rightly, but its differences are about as far off as the measured ones are large. Against films' etch rates it's 27 kJ/mol (30%) off for Si, Ge and their compounds, and 44 (54%) too low for metals' oxides. It orders only 24 of 35 clear pairs of films rightly, and wrongly makes nitride faster than silica in dilute HF, and Ge slower than Si in H₂O₂."], "members": [{"member": "no further water molecules", "ωB97M-V": 163.2, "PBE0-D3(BJ)": 163.3, "r²SCAN-D4": 157.4, "LC-ωPBE-D3(BJ)": 182.5, "ωB97M-V in C-PCM": 166.4}, {"member": "1 further water molecule", "ωB97M-V": 153.3, "PBE0-D3(BJ)": 152.0, "r²SCAN-D4": 146.0, "LC-ωPBE-D3(BJ)": 169.6, "ωB97M-V in C-PCM": 153.2}, {"member": "2 further water molecules", "ωB97M-V": 147.6, "PBE0-D3(BJ)": 141.3, "r²SCAN-D4": 132.0, "LC-ωPBE-D3(BJ)": 162.2, "ωB97M-V in C-PCM": 149.4}, {"member": "3 further water molecules", "ωB97M-V": 135.7, "PBE0-D3(BJ)": 129.7, "r²SCAN-D4": 122.1, "LC-ωPBE-D3(BJ)": 149.9, "ωB97M-V in C-PCM": 140.0}, {"member": "4 further water molecules", "ωB97M-V": 134.1, "PBE0-D3(BJ)": 127.1, "r²SCAN-D4": 117.6, "LC-ωPBE-D3(BJ)": 152.1, "ωB97M-V in C-PCM": 144.4}, {"member": "6 further water molecules", "ωB97M-V": 129.6, "PBE0-D3(BJ)": 122.9, "r²SCAN-D4": 116.3, "LC-ωPBE-D3(BJ)": 141.8, "ωB97M-V in C-PCM": 132.1}], "agreement": {"margin": 4.0, "all methods": {"on_each_member's_sign": {"agree": 6, "disagree": 0}, "on_each_pair's_order": {"agree": 12, "disagree": 1, "too_close_to_tell": 2}}, "PBE0-D3(BJ) against ωB97M-V": {"on_each_member's_sign": {"agree": 6, "disagree": 0}, "on_each_pair's_order": {"agree": 14, "disagree": 0, "too_close_to_tell": 1}, "mean_difference": -4.53, "mean_absolute_difference_as_percent_of_the_mean_size": 3.2, "mean_absolute_difference_in_changes_between_members_as_percent_of_their_mean_size": 21.9}, "r²SCAN-D4 against ωB97M-V": {"on_each_member's_sign": {"agree": 6, "disagree": 0}, "on_each_pair's_order": {"agree": 13, "disagree": 0, "too_close_to_tell": 2}, "mean_difference": -12.0, "mean_absolute_difference_as_percent_of_the_mean_size": 8.3, "mean_absolute_difference_in_changes_between_members_as_percent_of_their_mean_size": 33.1}, "LC-ωPBE-D3(BJ) against ωB97M-V": {"on_each_member's_sign": {"agree": 6, "disagree": 0}, "on_each_pair's_order": {"agree": 14, "disagree": 0, "too_close_to_tell": 1}, "mean_difference": 15.8, "mean_absolute_difference_as_percent_of_the_mean_size": 11.0, "mean_absolute_difference_in_changes_between_members_as_percent_of_their_mean_size": 20.5}, "ωB97M-V in C-PCM against ωB97M-V": {"on_each_member's_sign": {"agree": 6, "disagree": 0}, "on_each_pair's_order": {"agree": 13, "disagree": 0, "too_close_to_tell": 2}, "mean_difference": 3.67, "mean_absolute_difference_as_percent_of_the_mean_size": 2.6, "mean_absolute_difference_in_changes_between_members_as_percent_of_their_mean_size": 25.3}}}]}